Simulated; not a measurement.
{"formula": "Fr2MnS2", "space_group": "Ibam", "property": "effective masses", "method": {"name": "r²SCAN+rVV10 without spin–orbit coupling or phonons, as the bare bands' conductivity masses, averaged over each edge's carriers at 300 K", "program": "The DFT code and BoltzTraP2 26.3.1"}, "notes": ["A carrier's mass is the harmonic mean over directions.", "The distance to the next band is the least at one k-point, among the states within 0.1 eV of the edge.", "The moments are held in their order, which a real crystal may have lost at 300 K. Another order, even of nearly the same energy, can halve or double a heavy mass.", "The remaining notes are on the crystal's structure and ground state.", "Nearly all the compounds of Fr from which the hull is built are copies of like elements' compounds, so a missing competing phase is likelier than usual.", "Without a U, the gap in r²SCAN+rVV10 of a compound with moments on an open d shell can be several times too narrow.", "r²SCAN+rVV10 can choose the wrong magnetic order, or give one to a crystal that really has none."], "caution": "Some of these results are doubtful; see the notes after them.", "values": {"electron_mass_mₑ": 0.3, "electron_masses_by_direction_mₑ": {"along a": 0.28, "along b": 0.3, "along c": 0.33}, "electron_density_of_states_mass_mₑ": 0.29, "effective_density_of_conduction_states_at_300_K_per_cm3": 4e+18, "distance_to_the_next_conduction_band_of_its_spin_eV": 0.34, "hole_mass_mₑ": 7.3, "hole_masses_by_direction_mₑ": {"along c": 3.1, "along a": 16, "along b": 34}, "hole_density_of_states_mass_mₑ": 12, "effective_density_of_valence_states_at_300_K_per_cm3": 1e+21, "distance_to_the_next_valence_band_of_its_spin_eV": 0.0}, "structure": {"cell": {"a": 7.415, "b": 14.113, "c": 6.385}, "sites": [["Fr", "8j", 0.1626, 0.3477, 0], ["Mn", "4a", 0, 0, 0.25], ["S", "8j", 0.1732, 0.0922, 0]], "relaxed_in": "r²SCAN+rVV10", "starting_structure": "a guess, made by putting other elements into another crystal's structure, with its cell estimated from like compounds, by learned potentials and a fit to DFT's volumes"}, "ground_state": {"method": "r²SCAN+rVV10", "program": "dft", "energy_above_hull_meV_per_atom": 0, "magnetic_order": "antiferromagnetic"}, "notes_on_the_results": {"notes": ["The magnetic cell is twice as large as the crystal's primitive cell. That folds the bands, so the next band can be the same one, brought from another wavevector."], "on_the_method": {"known_error": "We have no test on magnets or on bands as narrow as its holes', whose masses depend strongly on the functional, and whose real carriers often hop as small polarons."}}, "run_times": {"this_property": ["r²SCAN+rVV10 single point with band energies, 7 runs (20 atoms, 64 k-points, spin-polarised): from 41 s (bands at 24 k-points) to 6.1 min (bands at 320 k-points) on 16 vCPUs, summing to 19 min.", "BoltzTraP2, band interpolation and Boltzmann transport (20 atoms, 16 bands, 309 irreducible k-points): 6 s on 4 vCPUs (AMD EPYC).", "Together these used 5.1 vCPU-hours."]}}